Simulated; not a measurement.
{"formula": "La5InSe8", "space_group": "I-4", "property": "effective masses", "method": {"name": "r²SCAN+rVV10 without spin–orbit coupling or phonons, as the bare bands' conductivity masses, averaged over each edge's carriers at 300 K", "program": "The DFT code and BoltzTraP2 26.3.1", "known_error": "In our tests against HSE06 with spin–orbit coupling, r²SCAN's mean masses were 8% off for the electrons of 12 semiconductors and 13% off for the holes of nine, which were mostly too light."}, "notes": ["A carrier's mass is the harmonic mean over directions.", "The distance to the next band is the least at one k-point, among the states within 0.1 eV of the edge.", "A density-of-states mass gives the effective density of states at 300 K, and can lie under the conductivity mass where a band isn't parabolic.", "Coordinates of k are in the reciprocal axes of the conventional cell."], "caution": "The crystal's structure or ground state is in some doubt; see the notes after the results.", "structure": {"cell": {"a": 9.14, "c": 9.047}, "sites": [["La", "2a", 0, 0, 0], ["La", "8g", 0.1323, 0.248, 0.6203], ["In", "2c", 0, 0.5, 0.25], ["Se", "8g", 0.075, 0.3196, 0.9396], ["Se", "8g", 0.0769, 0.1666, 0.2998]], "relaxed_in": "r²SCAN+rVV10", "starting_structure": "a guess, made by putting other elements into another crystal's structure, and relaxing or resizing it with learned potentials"}, "values": {"electron_mass_mₑ": 0.91, "electron_masses_by_direction_mₑ": {"in the ab plane": 0.85, "along c": 1.1}, "electron_density_of_states_mass_mₑ": 0.82, "effective_density_of_conduction_states_at_300_K_per_cm3": 1.9e+19, "conduction_bottom_at": "Γ", "distance_to_the_next_conduction_band_eV": 0.2, "hole_mass_mₑ": 0.76, "hole_masses_by_direction_mₑ": {"in the ab plane": 0.62, "along c": 1.4}, "hole_density_of_states_mass_mₑ": 1.2, "effective_density_of_valence_states_at_300_K_per_cm3": 3.2e+19, "valence_top_at": "zone-boundary point k = (0.5, 0.5, 0)", "distance_to_the_next_valence_band_eV": 1.25}, "ground_state": {"method": "r²SCAN+rVV10", "program": "dft", "energy_above_hull_meV_per_atom": 16, "magnetic_order": "none"}, "notes_on_the_results": {"notes": ["The remaining notes are on the crystal's structure and ground state.", "At its size, the gap in r²SCAN+rVV10 is typically 20 to 40% too narrow, by our tests, and can be under half the real one."]}, "run_times": {"this_property": ["r²SCAN+rVV10 single point with band energies, 5 runs (14 atoms, 4×4×4 k-mesh): from 18 s (bands at 32 k-points) to 1.7 min (bands at 320 k-points) on 16 vCPUs (AMD EPYC), summing to 4.8 min.", "BoltzTraP2, band interpolation and Boltzmann transport (14 atoms, 5 bands, 443 irreducible k-points): 4 s on 4 vCPUs (Intel Xeon).", "Together these used 78 vCPU-minutes."]}}